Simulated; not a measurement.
{"material": "P-3m1 BaMg₂As₂(0001) on C2/m Ga₄GeO₈(20-1)", "family": "junctions of semiconductors and insulators", "design": {"substrate": "Ga4GeO8", "film": "BaMg2As2", "fit": 1}, "method": "One abrupt interface between two stoichiometric slabs in vacuum, at 0 K, with the film strained to the substrate. Indices are on the axes of each space group's standard setting. Each crystal was relaxed beforehand in r²SCAN+rVV10 in VASP. The learned potential PET-MAD ranked its faces and endings, and with D3 chose the arrangement, and but for magnetic metals and some other magnets set the film's thinning and inner displacements and each slab's far face, which DFT holds as they are. r²SCAN+rVV10 in our DFT code (PAW, 480 eV, dipole correction) relaxed up to 6 Å on each side of the interface, and the same atoms of each slab alone, for up to three pairs of endings. The values are those of the pair with the highest work of separation less the cost of its two cuts, which is the potential's less what the bare slabs gain in DFT. Band edges are those of the unstrained bulk crystals in HSE06, plus any spin–orbit shift from r²SCAN in VASP, lined up by the atoms' potentials in each slab's middle, and followed to the interface along any field there.", "check_against_measurements": {"summary": "The valence offsets were compared with published measurements on 103 pairs, whatever face was measured, and the conduction offsets on 40, many of them derived from measured gaps. They were 0.91 and 0.93 eV off (root mean square). Half of the valence offsets were within 0.38 eV, but 19 missed by over 1 eV, and the worst by 3.9 eV. Sorted afterwards, those with a face that is said to be made neutral by a partly filled plane, or with a warning of a field, did no better than predicting no change, and those with a gap of over 6 eV were about 1.2 eV off. The work and the dipole are unchecked. About a fifth of the library was added after this comparison: most of its magnets, ordered alloys and semimetals, every crystal of over 24 atoms, and those with Pr, Nd or a noble gas.", "properties": {"valence offset": {"bar": "missed, with a mean error in a change of 0.92 eV, against a bar of 0.35 and 1.76 for predicting no change", "least_change_taken_as_resolved": "0.95 eV"}, "conduction offset": {"bar": "missed, with a mean error in a change of 0.70 eV, against a bar of 0.35 and 1.42 for predicting no change", "least_change_taken_as_resolved": "0.95 eV"}}}, "known_limit": "Our DFT code often warns that a k-mesh, which is shifted off Γ, lacks the crystal's symmetry. For 107 bulk crystals with that warning, the HSE06 gaps were within 0.1 eV of VASP's. Its effect on the slabs is untested.", "warnings": ["Nothing tests how far the two crystals would react in time, or whether this interface could be grown. Other faces, endings or oxygen contents can give very different values."], "caution": "Some of these results are doubtful; see the notes after them.", "substrate": {"formula": "Ga4GeO8", "space_group": "C2/m", "lattice_lengths_A": [12.183, 3.007, 9.402], "face": "(20-1)", "cells_in_the_ending": 1, "outer_planes_before_relaxing": "O, Ga at 1.0 Å, GaO₂ at 2.2 Å, O at 2.6 Å", "on_the_relaxed_bare_face": "each element's outermost atom lies at a depth of 0.0 Å for O, 0.9 Å for Ga and 3.1 Å for Ge", "hse06_gap_eV": 4.25, "r2scan_rvv10_gap_without_spin_orbit_coupling_eV": 3.02, "spin_orbit_coupling_included": true, "bare_ionisation_energy_eV": 10.05, "bare_electron_affinity_eV": 5.8}, "film": {"formula": "BaMg2As2", "space_group": "P-3m1", "lattice_lengths_A": [4.468, 4.468, 7.729], "face": "(0001)", "cells_in_the_ending": 1, "outer_planes_before_relaxing": "Mg, As at 0.8 Å, Ba at 2.9 Å", "on_the_relaxed_bare_face": "each element's outermost atom lies at a depth of 0.0 Å for Mg, 0.6 Å for As and 2.8 Å for Ba", "note": "The lattice lengths are the unstrained crystal's, and the bare levels the strained film's.", "hse06_gap_eV": 1.57, "r2scan_rvv10_gap_without_spin_orbit_coupling_eV": 1.4, "spin_orbit_coupling_included": true, "bare_ionisation_energy_eV": 4.29, "bare_electron_affinity_eV": 2.72}, "fit": "4 cells of BaMg₂As₂(0001) on 3 of Ga₄GeO₈(20-1), with [2-1-10] along [132], in 69.6 Å² and 177 atoms; the film is strained by +0.9% and −0.3% in the plane and −0.1% along its normal", "values": {"valence_offset_eV": 4.61, "conduction_offset_eV": 1.94, "work_of_separation_J_per_m2": 0.59, "shortest_distance_across_A": 2.0, "interface_dipole_eV": -1.15, "alignment": "a broken gap (type III), with the lower conduction edge in Ga₄GeO₈ and the higher valence edge in BaMg₂As₂"}, "standard_errors": {"valence_offset_eV": 0.2, "conduction_offset_eV": 0.2, "interface_dipole_eV": 0.2}, "definitions": {"valence_offset_eV": "The film's valence edge less the substrate's.", "conduction_offset_eV": "The film's conduction edge less the substrate's.", "work_of_separation_J_per_m2": "The energy to part the interface into two relaxed slabs, with the film still strained.", "shortest_distance_across_A": "The shortest distance between an atom of the substrate and one of the film.", "interface_dipole_eV": "How far joining raises the film's levels against the substrate's, from where a common vacuum level puts them.", "standard_errors": "Rough allowances for tied endings, a field in a slab, charge in r²SCAN's bands or a semimetal's gap on the k-mesh. They aren't statistical, and leave out the method's own error."}, "search": ["the learned potential PET-MAD, with D3's dispersion, relaxed 32 placings, and has a work of separation of 0.86 J/m² for this one", "Ga₄GeO₈ ends, before relaxing and in one cell of its face, in O, Ga at 1.0 Å, GaO₂ at 2.2 Å, O at 2.6 Å", "BaMg₂As₂ ends, before relaxing and in one cell of its face, in Mg, As at 0.8 Å, Ba at 2.9 Å"], "other_endings": [], "bonding": "shortest distance across 2.00 Å (Mg–O, the film's atom first); contacts within 1.17 times their covalent radii and 0.7 Å of both atoms' shortest: Mg–O 4.3 per nm² at 2.00–2.24 Å, Mg–Ga 1.4 per nm² at 2.87 Å", "structure": {"cell_A": [[-4.511, -7.718, 0.0], [4.511, -7.718, 0.0], [0.0, 0.0, 56.0]], "symbols": "O Ga O O Ga O Ge O Ga O O Ga O O Ga O O Ga O Ge O Ga O O Ga O O Ga O O Ga O Ge O Ga O O Ga O O Ga O O Ga O Ge O Ga O O Ga O O Ga O O Ga O Ge O Ga O O Ga O O Ga O O Ga O Ge O Ga O O Ga O O Ga O O Ga O Ge O Ga O O Ga O O Ga O O Ga O Ge O Ga O O Ga O O Ga O O Ga O Ge O Ga O O Ga O Mg As Ba As Mg Mg As Ba As Mg Mg As Ba As Mg Mg As Ba As Mg Mg As Ba As Mg Mg As Ba As Mg Mg As Ba As Mg Mg As Ba As Mg Mg As Ba As Mg Mg As Ba As Mg Mg As Ba As Mg Mg As Ba As Mg", "substrate_atoms": 117, "positions_from_the_learned_potential_A": [[-1.5, -6.62, 7.12], [0.0, -6.8, 8.0], [3.0, -8.34, 9.15], [-0.0, -5.35, 9.35], [-1.51, -4.06, 9.57], [-0.0, -2.87, 9.47], [-0.0, -1.13, 10.21], [-1.51, -7.18, 11.03], [-0.0, -6.05, 11.3], [-1.5, -4.61, 11.44], [3.01, -9.4, 11.37], [-1.5, -3.09, 12.55], [0.0, -6.18, 13.24], [0.0, -3.14, 13.57], [-1.5, -6.27, 14.26], [0.0, -0.1, 15.27], [-1.5, -4.78, 15.4], [0.0, -3.41, 15.5], [3.01, -9.98, 15.81], [3.01, -8.25, 16.44], [0.0, -6.53, 17.06], [-1.5, -5.38, 17.38], [0.0, -4.01, 17.47], [-0.0, -0.98, 17.6], [-0.0, -2.52, 18.61], [-1.5, -5.65, 19.31], [-1.5, -2.61, 19.64], [0.0, -5.71, 20.3], [-0.0, -7.13, 21.48], [-0.0, -4.2, 21.47], [-1.5, -2.77, 21.54], [0.0, -1.66, 21.92], [-1.51, -7.67, 22.63], [-1.5, -5.96, 23.4], [-0.0, -4.76, 23.32], [-1.52, -3.48, 23.6], [3.0, -8.2, 23.79], [2.96, -9.76, 24.88], [-0.0, -2.24, 25.79], [1.5, -6.62, 7.12], [3.01, -6.8, 8.0], [-3.01, -8.34, 9.15], [3.01, -5.35, 9.35], [1.5, -4.06, 9.57], [-1.51, -10.58, 9.47], [-1.51, -8.85, 10.21], [1.5, -7.18, 11.03], [3.0, -6.05, 11.3], [1.5, -4.61, 11.44], [-3.01, -9.4, 11.37], [1.5, -3.09, 12.55], [3.01, -6.18, 13.24], [-1.5, -10.86, 13.57], [1.5, -6.27, 14.26], [-1.5, -7.81, 15.27], [1.5, -4.78, 15.4], [-1.5, -11.13, 15.5], [-3.01, -9.98, 15.81], [-3.01, -8.25, 16.44], [3.01, -6.53, 17.06], [1.5, -5.38, 17.38], [-1.5, -11.73, 17.47], [-1.5, -8.69, 17.6], [-1.5, -10.24, 18.61], [1.5, -5.65, 19.31], [1.5, -2.61, 19.64], [3.01, -5.74, 20.3], [3.01, -7.14, 21.53], [-1.52, -11.94, 21.44], [1.5, -2.77, 21.54], [-1.5, -9.38, 21.91], [1.51, -7.67, 22.62], [1.5, -5.96, 23.4], [-1.51, -12.5, 23.29], [1.52, -3.48, 23.6], [-3.0, -8.2, 23.79], [-2.96, -9.76, 24.88], [-1.4, -9.84, 25.76], [-0.0, -14.33, 7.12], [-3.01, -6.8, 8.0], [-0.0, -8.34, 9.15], [-3.01, -5.35, 9.35], [-0.0, -11.78, 9.57], [1.5, -10.58, 9.47], [1.5, -8.85, 10.21], [-0.0, -14.9, 11.03], [-3.01, -6.05, 11.3], [0.0, -12.32, 11.44], [-0.0, -9.4, 11.37], [0.0, -10.81, 12.55], [-3.01, -6.18, 13.24], [1.5, -10.86, 13.57], [0.0, -13.99, 14.26], [1.5, -7.81, 15.27], [0.0, -12.5, 15.4], [1.5, -11.13, 15.5], [-0.0, -9.98, 15.81], [-0.0, -8.25, 16.44], [-3.01, -6.53, 17.06], [0.0, -13.1, 17.38], [1.5, -11.73, 17.47], [1.5, -8.69, 17.6], [1.5, -10.24, 18.61], [0.0, -13.36, 19.31], [0.0, -10.33, 19.64], [-3.01, -5.74, 20.3], [-3.01, -7.14, 21.53], [1.52, -11.94, 21.44], [-0.0, -10.51, 21.52], [1.5, -9.38, 21.92], [-0.0, -15.42, 22.7], [-0.0, -13.69, 23.44], [1.51, -12.5, 23.29], [-0.0, -11.21, 23.5], [-0.0, -8.12, 23.71], [-0.0, -9.71, 24.64], [1.39, -9.84, 25.76], [2.25, -11.41, 48.88], [-2.26, -6.27, 48.31], [0.0, -4.98, 46.12], [2.26, -11.42, 44.02], [-2.26, -6.28, 43.22], [2.26, -11.41, 41.32], [-2.26, -6.27, 40.53], [0.0, -4.99, 38.41], [2.26, -11.42, 36.3], [-2.26, -6.28, 35.5], [2.26, -11.41, 33.6], [-2.26, -6.27, 32.8], [-0.0, -4.98, 30.65], [2.24, -11.43, 28.64], [-2.25, -6.27, 27.97], [-0.0, -15.27, 48.88], [-0.0, -2.41, 48.31], [-2.25, -8.84, 46.12], [0.0, -15.28, 44.02], [0.0, -2.42, 43.22], [0.0, -15.27, 41.32], [0.0, -2.41, 40.53], [-2.26, -8.85, 38.41], [0.0, -15.28, 36.3], [0.0, -2.42, 35.5], [0.0, -15.27, 33.6], [0.0, -2.41, 32.8], [-2.25, -8.87, 30.61], [-0.0, -15.29, 28.58], [0.0, -2.47, 27.8], [-0.0, -7.55, 48.88], [-0.0, -10.13, 48.31], [2.26, -8.84, 46.12], [0.0, -7.56, 44.02], [0.0, -10.14, 43.22], [0.0, -7.56, 41.32], [0.0, -10.13, 40.53], [2.26, -8.85, 38.41], [0.0, -7.56, 36.3], [0.0, -10.14, 35.5], [0.0, -7.56, 33.6], [0.0, -10.13, 32.8], [2.25, -8.87, 30.61], [-0.0, -7.57, 28.57], [0.0, -10.06, 27.52], [-2.26, -11.41, 48.88], [2.25, -6.27, 48.31], [0.0, -12.7, 46.12], [-2.26, -11.42, 44.02], [2.26, -6.28, 43.22], [-2.26, -11.41, 41.32], [2.26, -6.27, 40.53], [0.0, -12.71, 38.41], [-2.26, -11.42, 36.3], [2.26, -6.28, 35.5], [-2.26, -11.41, 33.6], [2.26, -6.27, 32.8], [0.0, -12.67, 30.63], [-2.24, -11.43, 28.64], [2.25, -6.27, 27.97]], "relaxed_positions_A": [[-1.5, -6.62, 7.12], [0.0, -6.8, 8.0], [3.0, -8.34, 9.15], [-0.0, -5.35, 9.35], [-1.51, -4.06, 9.57], [-0.0, -2.87, 9.47], [-0.0, -1.13, 10.21], [-1.51, -7.18, 11.03], [-0.0, -6.05, 11.3], [-1.5, -4.61, 11.44], [3.01, -9.4, 11.37], [-1.5, -3.09, 12.55], [0.0, -6.18, 13.24], [0.0, -3.14, 13.57], [-1.5, -6.27, 14.26], [0.0, -0.1, 15.27], [-1.5, -4.78, 15.4], [0.0, -3.41, 15.5], [3.01, -9.98, 15.81], [3.01, -8.25, 16.44], [0.0, -6.53, 17.06], [-1.5, -5.38, 17.38], [0.0, -4.01, 17.47], [0.0, -0.98, 17.6], [0.0, -2.52, 18.61], [-1.5, -5.65, 19.31], [-1.5, -2.61, 19.64], [-0.0, -5.7, 20.32], [-0.0, -7.14, 21.47], [-0.0, -4.2, 21.48], [-1.5, -2.77, 21.57], [-0.0, -1.65, 21.88], [-1.51, -7.67, 22.63], [-1.5, -5.95, 23.4], [-0.0, -4.75, 23.35], [-1.52, -3.45, 23.59], [3.0, -8.21, 23.77], [2.96, -9.74, 24.9], [-0.0, -2.25, 25.78], [1.5, -6.62, 7.12], [3.01, -6.8, 8.0], [-3.01, -8.34, 9.15], [3.01, -5.35, 9.35], [1.5, -4.06, 9.57], [-1.51, -10.58, 9.47], [-1.51, -8.85, 10.21], [1.5, -7.18, 11.03], [3.0, -6.05, 11.3], [1.5, -4.61, 11.44], [-3.01, -9.4, 11.37], [1.5, -3.09, 12.55], [3.01, -6.18, 13.24], [-1.5, -10.86, 13.57], [1.5, -6.27, 14.26], [-1.5, -7.81, 15.27], [1.5, -4.78, 15.4], [-1.5, -11.13, 15.5], [-3.01, -9.98, 15.81], [-3.01, -8.25, 16.44], [3.01, -6.53, 17.06], [1.5, -5.38, 17.38], [-1.5, -11.73, 17.47], [-1.5, -8.69, 17.6], [-1.5, -10.24, 18.61], [1.5, -5.65, 19.31], [1.5, -2.61, 19.64], [3.01, -5.74, 20.32], [3.01, -7.14, 21.52], [-1.51, -11.94, 21.45], [1.5, -2.77, 21.57], [-1.5, -9.37, 21.87], [1.51, -7.67, 22.63], [1.5, -5.95, 23.4], [-1.51, -12.49, 23.32], [1.52, -3.45, 23.59], [-3.0, -8.21, 23.77], [-2.96, -9.74, 24.9], [-1.4, -9.83, 25.77], [-0.0, -14.33, 7.12], [-3.01, -6.8, 8.0], [-0.0, -8.34, 9.15], [-3.01, -5.35, 9.35], [-0.0, -11.78, 9.57], [1.5, -10.58, 9.47], [1.5, -8.85, 10.21], [-0.0, -14.9, 11.03], [-3.01, -6.05, 11.3], [0.0, -12.32, 11.44], [-0.0, -9.4, 11.37], [0.0, -10.81, 12.55], [-3.01, -6.18, 13.24], [1.5, -10.86, 13.57], [0.0, -13.99, 14.26], [1.5, -7.81, 15.27], [0.0, -12.5, 15.4], [1.5, -11.13, 15.5], [0.0, -9.98, 15.81], [0.0, -8.25, 16.44], [-3.01, -6.53, 17.06], [0.0, -13.1, 17.38], [1.5, -11.73, 17.47], [1.5, -8.69, 17.6], [1.5, -10.24, 18.61], [0.0, -13.36, 19.31], [0.0, -10.33, 19.64], [-3.01, -5.74, 20.32], [-3.01, -7.14, 21.52], [1.51, -11.94, 21.45], [-0.0, -10.5, 21.54], [1.5, -9.37, 21.87], [-0.0, -15.42, 22.7], [-0.0, -13.67, 23.42], [1.51, -12.49, 23.32], [-0.0, -11.18, 23.5], [-0.0, -8.13, 23.69], [-0.0, -9.69, 24.66], [1.4, -9.83, 25.77], [2.25, -11.42, 48.86], [-2.26, -6.28, 48.29], [0.0, -4.99, 46.09], [2.25, -11.43, 43.99], [-2.26, -6.29, 43.2], [2.25, -11.42, 41.3], [-2.26, -6.28, 40.5], [-0.0, -5.0, 38.39], [2.25, -11.43, 36.27], [-2.26, -6.29, 35.47], [2.25, -11.42, 33.58], [-2.26, -6.28, 32.78], [-0.0, -5.0, 30.67], [2.25, -11.47, 28.54], [-2.25, -6.29, 27.93], [-0.0, -15.28, 48.86], [-0.0, -2.42, 48.29], [-2.25, -8.85, 46.09], [-0.0, -15.29, 43.99], [-0.0, -2.43, 43.2], [-0.0, -15.28, 41.3], [-0.0, -2.42, 40.5], [-2.26, -8.86, 38.39], [-0.0, -15.29, 36.27], [-0.0, -2.43, 35.47], [-0.0, -15.28, 33.58], [-0.0, -2.42, 32.78], [-2.25, -8.88, 30.62], [-0.0, -15.29, 28.51], [-0.0, -2.46, 27.77], [-0.0, -7.56, 48.86], [-0.0, -10.14, 48.29], [2.26, -8.85, 46.09], [-0.0, -7.57, 43.99], [-0.0, -10.15, 43.2], [-0.0, -7.56, 41.3], [-0.0, -10.14, 40.5], [2.25, -8.86, 38.39], [-0.0, -7.57, 36.27], [-0.0, -10.15, 35.47], [-0.0, -7.56, 33.58], [-0.0, -10.14, 32.78], [2.25, -8.88, 30.62], [-0.0, -7.57, 28.51], [-0.0, -10.05, 27.51], [-2.26, -11.42, 48.86], [2.25, -6.28, 48.29], [0.0, -12.71, 46.09], [-2.26, -11.43, 43.99], [2.25, -6.29, 43.2], [-2.26, -11.42, 41.3], [2.25, -6.28, 40.5], [-0.0, -12.71, 38.39], [-2.26, -11.43, 36.27], [2.25, -6.29, 35.47], [-2.26, -11.42, 33.58], [2.25, -6.28, 32.78], [-0.0, -12.69, 30.64], [-2.25, -11.47, 28.54], [2.25, -6.3, 27.93]], "largest_force_eV_per_A": 0.024}, "notes_on_the_results": {"warnings": ["The slab of Ga₄GeO₈ carries a field, by which its levels are put 0.27 eV lower at the interface than in its middle. The values are less sure for that.", "In r²SCAN's narrower gaps the two crystals' bands overlap, so charge that passes between them may make the offsets too small."]}, "run_times": ["structure search with the learned potential PET-MAD and D3 (177 atoms): 554 s on 16 vCPUs (AMD EPYC).", "r²SCAN+rVV10 potentials and edges of a bulk crystal in our DFT code, 2 runs (5 to 13 atoms): 4 to 10 s each on 16 vCPUs (AMD EPYC, Intel Xeon).", "HSE06 band edges of a bulk crystal in our DFT code, 2 runs (5 to 13 atoms): 6 to 13 s each on 16 vCPUs (AMD EPYC, Intel Xeon).", "r²SCAN+rVV10 relaxation of a slab in our DFT code, 3 runs (60 to 177 atoms): 50 to 340 s each on 16 vCPUs (Intel Xeon).", "r²SCAN+rVV10 single point of a slab in our DFT code, 3 runs (60 to 177 atoms): 147 to 857 s each on 16 vCPUs (Intel Xeon)."]}